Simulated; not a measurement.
{"formula": "Zr2Rh3Ga9", "space_group": "Cmcm", "property": "Bader charges", "method": {"name": "r²SCAN, with Bader's analysis of the density", "program": "our DFT code", "known_error": "In our tests on over 100 crystals, our DFT code's and VASP's mean charges of an element differed by 0.01 e in the median, and by about 0.3 e at most, in perchlorates, where our DFT code's match a calculation with all the electrons."}, "notes": ["Sites are numbered by element in the order of the structure's list, and are given only where an element's atoms differ by 0.05 e or more.", "A Bader charge is not an oxidation state: in a salt it's usually smaller, and in an alloy it also counts how the atoms share the space.", "Our own script averages the atoms' charges, and gives any maximum of the density on a bond between two like atoms of a non-metal or metalloid to those atoms.", "Electrons between the atoms, as in an electride, count as an atom's unless the density has a maximum there."], "caution": "The crystal's structure or ground state is in some doubt; see the notes after the results.", "values": {"mean_charges_e": {"Zr": 1.47, "Rh": -1.12, "Ga": 0.05}, "charges_of_unlike_sites_e": {"Ga1": -0.01, "Ga2": 0.1, "Ga3": 0.02, "Ga4": 0.05}, "mean_basin_volumes_Å3": {"Zr": 15.3, "Rh": 18.8, "Ga": 14.7}}, "structure": {"cell": {"a": 12.806, "b": 7.397, "c": 9.264}, "sites": [["Zr", "8g", 0.1631, 0.1676, 0.25], ["Rh", "4a", 0, 0, 0], ["Rh", "8e", 0.328, 0, 0], ["Ga", "4c", 0, 0.8752, 0.25], ["Ga", "8f", 0, 0.3325, 0.0735], ["Ga", "8g", 0.1079, 0.5573, 0.25], ["Ga", "16h", 0.168, 0.1658, 0.5793]], "relaxed_in": "r²SCAN", "starting_structure": "a guess, made by putting other elements into another crystal's structure, and relaxing or resizing it with learned potentials"}, "ground_state": {"method": "r²SCAN", "program": "our DFT code", "energy_above_hull_meV_per_atom": 0, "magnetic_order": "none"}, "notes_on_the_results": {"notes": ["The remaining notes are on the crystal's structure and ground state.", "The ground state's bands, in r²SCAN, touch or overlap only slightly, and that functional can close a real gap."]}, "run_times": {"this_property": ["Our DFT code, r²SCAN single point with Bader charges (28 atoms, 240 k-points): 45 s on 16 vCPUs (Intel Xeon)."]}}